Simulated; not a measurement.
{"property": "nucleation of a metal on a surface: a small cluster, flat against heaped", "metal": "Nb", "atoms": 4, "substrate": "graphene", "series": ["Nb clusters on graphene, by the number of atoms", "Clusters of 4 atoms on graphene, by the metal", "Clusters of 4 Nb atoms, by the substrate"], "slab": "It's one free-standing layer. Its cell has 50 atoms.", "method": "Plane-wave PAW DFT, with a dipole correction, a 4×4 k-mesh and 0.05 eV of Gaussian smearing, from which the energies are extrapolated to none. r²SCAN+rVV10 (cutoff 450 eV) chose the structures. PBEsol (420 eV) and rev-vdW-DF2 (420 eV) relaxed those again wherever they give a value, with no wider search. Each of these has its own lattice constant. In the DFT code each final energy had a search for lower electronic states with collinear spins, which doesn't try every magnetic order. There is no spin–orbit, zero-point or thermal term, and no vibrations were calculated. The free atom is in each method's lowest state, which needn't be the real atom's.", "search": "The learned potentials PET-MAD-S v1.6.0 and PET-OMat-S v1.0.0 (with D3) and a third one relaxed 450 random, grown and altered starts, and any that split or came within 4.3 Å of its periodic image was dropped. r²SCAN+rVV10 at 450 eV on a 2×2 k-mesh shifted off Γ began to relax 16 of their low structures, and went on with 4, of which 3 had the full settings. A potential also chose some of the relaxations' steps, but every structure here ends on DFT's own forces (at most 0.06 eV/Å, or 0.08 in the other relaxed methods).", "definitions": "A cluster is heaped if an atom sits on top of others, or stands over 1.2 Å above one and clearly further from the slab, so an upright one counts. Any other is called flat, and can be tilted, puckered or even three-dimensional. Either may be a saddle. One under which a bond of the slab has parted counts apart, as reacted. Reactions, alloying and defects weren't searched for. But for their difference, the energies are of the lower of flat and heaped, and a positive binding is a gain.", "known_errors": "This method missed our own marks against measurements. In r²SCAN+rVV10, dimers' binding on metals had a median error of 47% (0.09 eV; always guessing the measured median gives 34%), too strong in 6 of 14, with the right sign in 10 of 11 changes over 0.1 eV. Lone atoms' binding, nearly all on metals, had a median error of 26% (0.53 eV; always guessing the measured median gives 15%), too strong in 21 of 26, with the right sign in 48 of 62 changes over 0.1 eV. Whether the flat cluster of six is the lower gave the observed wetting in 50 of 59 pairs, and wrongly said 'wets' in 9 and 'does not wet' in 0, while guessing that metals alone are wetted gets 50. No nitride, silica or passivated face was among these. A search of twice the effort from another seed, on 25 random pairs of this sort, ended over 0.1 eV lower for 8 of 129 structures and as much higher for 1 (by at most 1.2 eV, or 11% of that one's binding against free atoms). It found 6 forms that the first hadn't, and missed 3. With a denser mesh (and a metal one layer thicker) or a wider sheet, the binding per atom of 12 clusters of four against free atoms moved by at most 0.09 eV (2%). Heaped less flat moved by at most 0.11 eV (10% of its mean size), but for one case whose new search missed the lowest heap, by 2.0 eV.", "doubts": ["Some of these results are doubtful; see the notes after them."], "energies_eV": {"heaped less flat, for the whole cluster (positive if flat is lower)": {"r²SCAN+rVV10": -0.42, "PBEsol": -0.3, "rev-vdW-DF2": -0.48}, "binding per atom, against lone adatoms": {"r²SCAN+rVV10": 2.45, "PBEsol": 2.71}, "binding of the last atom, against a lone adatom": {"r²SCAN+rVV10": 3.24, "PBEsol": 3.39}, "energy per atom over the bulk metal": {"r²SCAN+rVV10": 3.01, "PBEsol": 3.0, "rev-vdW-DF2": 2.9}, "binding per atom, against free atoms": {"r²SCAN+rVV10": 3.75, "PBEsol": 4.71, "rev-vdW-DF2": 4.45}, "binding against two clusters, of 2 and 2 atoms": {"r²SCAN+rVV10": 4.84, "PBEsol": 4.9, "rev-vdW-DF2": 4.74}}, "agreement_on_the_sign": {"heaped less flat, for the whole cluster (positive if flat is lower)": "all 3 methods agree", "binding per atom, against lone adatoms": "all 3 methods agree"}, "structures_in_r²SCAN+rVV10": {"surface_cell_ang": [[12.27, 0.0], [6.14, 10.63]], "flat": {"shape": "planar", "raised_atoms": 0, "distances_between_neighbours_ang": [2.42, 2.42, 2.45, 2.45], "each_atom's_nearest_in_the_slab_ang": ["C 2.26, C 2.58, C 2.60", "C 2.26, C 2.58, C 2.58", "C 2.30, C 2.56", "C 2.27, C 2.58, C 2.59"], "heights_over_the_clean_slab's_highest_atom_but_H_ang": [2.24, 2.33, 2.24, 2.23], "largest_move_of_a_slab_atom_but_H_ang": 0.13, "bader_charge_e": 1.71, "atoms'_Hirshfeld_moments_muB": [0.3, 1.0, 1.2, 0.3], "moment_of_the_cell_muB": 3.0, "work_function_eV": 3.59, "binding_within_the_cluster_lifted_off_and_frozen_eV": 11.37, "binding_of_that_frozen_cluster_to_the_slab_eV": 3.19, "distance_to_its_periodic_image_ang": 9.0, "atoms_from_its_middle_ang": ["Nb 0.69 1.21 -0.02", "Nb -1.72 1.00 0.07", "Nb 1.74 -1.01 -0.02", "Nb -0.70 -1.20 -0.03"], "nearest_slab_atoms_ang": ["C -1.90 1.11 -2.18", "C 0.58 1.12 -2.28", "C -0.66 -1.04 -2.29", "C 1.82 -1.03 -2.32", "C 0.58 -0.32 -2.19", "C -1.89 -0.32 -2.14", "C -0.66 1.82 -2.13", "C -0.66 -2.46 -2.29", "C 1.81 1.83 -2.28", "C 1.80 -2.46 -2.30", "C 3.04 -0.31 -2.30", "C -3.14 1.83 -2.20", "C -1.89 -3.16 -2.26", "C 1.80 3.24 -2.25", "C 0.57 -3.17 -2.29", "C 3.04 1.11 -2.29", "C -3.14 -1.03 -2.23", "C -0.66 3.26 -2.22", "C 3.03 -3.16 -2.29", "C 4.26 -1.02 -2.30"]}, "heaped": {"shape": "three-dimensional", "raised_atoms": 1, "distances_between_neighbours_ang": [2.54, 2.55, 2.55, 2.55, 2.61, 2.61], "each_atom's_nearest_in_the_slab_ang": ["C 2.41, C 2.41", "C 4.57", "C 2.40, C 2.41, C 2.71, C 2.73", "C 2.41, C 2.42, C 2.72, C 2.74"], "heights_over_the_clean_slab's_highest_atom_but_H_ang": [2.07, 4.14, 2.04, 2.05], "largest_move_of_a_slab_atom_but_H_ang": 0.24, "bader_charge_e": 1.42, "atoms'_Hirshfeld_moments_muB": [0.4, 0.9, -0.1, -0.1], "moment_of_the_cell_muB": 1.1, "work_function_eV": 3.42, "binding_within_the_cluster_lifted_off_and_frozen_eV": 11.94, "binding_of_that_frozen_cluster_to_the_slab_eV": 3.05, "distance_to_its_periodic_image_ang": 10.1, "atoms_from_its_middle_ang": ["Nb -0.74 1.29 -0.51", "Nb 0.04 -0.08 1.57", "Nb -0.78 -1.26 -0.54", "Nb 1.48 0.05 -0.53"], "nearest_slab_atoms_ang": ["C -0.04 -1.34 -2.82", "C 1.20 -0.63 -2.82", "C -1.27 0.80 -2.81", "C -0.04 1.52 -2.80", "C -1.27 -0.63 -2.81", "C 1.20 0.80 -2.81", "C -0.04 -2.76 -2.67", "C 2.43 -1.34 -2.67", "C -2.50 -1.33 -2.65", "C 2.42 1.51 -2.65", "C -2.50 1.51 -2.64", "C -0.04 2.93 -2.64", "C -1.26 -3.46 -2.56", "C -2.50 -2.75 -2.55", "C 3.65 -0.62 -2.56", "C 3.65 0.80 -2.55", "C -2.50 2.92 -2.56", "C -1.27 3.64 -2.55"]}}, "lone_adatom": {"binding_against_the_free_atom_eV": {"r²SCAN+rVV10": 1.3, "PBEsol": 1.99}, "in_r²SCAN+rVV10": {"each_atom's_nearest_in_the_slab_ang": ["C 2.36, C 2.40, C 2.42, C 2.51, C 2.55, C 2.60"], "heights_over_the_clean_slab's_highest_atom_but_H_ang": [2.0], "largest_move_of_a_slab_atom_but_H_ang": 0.03, "bader_charge_e": 0.68, "atoms'_Hirshfeld_moments_muB": [3.5], "moment_of_the_cell_muB": 4.2, "work_function_eV": 3.72}}, "free_atom's_unpaired_electrons": {"r²SCAN+rVV10": 5.0, "PBEsol": 5.0, "rev-vdW-DF2": 5.0}, "bulk_metal_cohesive_energy_eV": {"r²SCAN+rVV10": 6.76, "PBEsol": 7.7, "rev-vdW-DF2": 7.34}, "clean_slab_in_r²SCAN+rVV10": {"work_function_eV": 4.27}, "other_runs": "Those of the lone adatom, the clean slab and the other references are in this pair's record of two atoms, and each smaller cluster's in its own.", "notes_on_the_results": {"doubts": ["The program questioned the state or energy of the free atom in PBEsol (fractionally_occupied_shell) and the free atom in rev-vdW-DF2 (fractionally_occupied_shell)."]}, "run_times": ["relaxations with a learned potential, and not DFT, 5 runs (54 atoms): 1 to 20 s each on one shared H100.", "search for a cluster's structures on the learned potential PET-MAD-S v1.6.0 (54 atoms): 224 s on 8 vCPUs (Intel Xeon).", "search for a cluster's structures on the learned potential PET-OMat-S v1.0.0 (54 atoms): 402 s on 8 vCPUs (AMD EPYC).", "r²SCAN+rVV10 points of a first look at a cluster, in the DFT code, 9 runs (54 atoms): 12 to 24 s each on one H100.", "r²SCAN+rVV10 points of a first look at a cluster (first steps chosen on PET-MAD-S v1.6.0, corrected to them), in the DFT code, 4 runs (54 atoms): 21 to 24 s each on one H100.", "r²SCAN+rVV10 points of a first look at a cluster (first steps chosen on PET-OMat-S v1.0.0, corrected to them), in the DFT code, 3 runs (54 atoms): 20 to 27 s each on one H100.", "r²SCAN+rVV10 points that relax a cluster, in the DFT code, 2 runs (54 atoms): 22 to 28 s each on one H100.", "r²SCAN+rVV10 points that relax a cluster (first steps chosen on PET-OMat-S v1.0.0, corrected to them), in the DFT code (54 atoms): 14 s on one H100.", "r²SCAN+rVV10 points that relax a cluster (first steps chosen on PET-MAD-S v1.6.0, corrected to them), in the DFT code (54 atoms): 26 s on one H100.", "r²SCAN+rVV10 points that relax a cluster, with the search for lower states, in the DFT code, 2 runs (54 atoms): 35 to 37 s each on one H100.", "r²SCAN+rVV10 points that relax a cluster, with the search for lower states (first steps chosen on PET-OMat-S v1.0.0, corrected to them), in the DFT code (54 atoms): 30 s on one H100.", "PBEsol points that relax a cluster, with the search for lower states, in the DFT code (54 atoms): 52 s on one H100.", "rev-vdW-DF2 points that relax a cluster, with the search for lower states, in the DFT code (54 atoms): 51 s on one H100.", "r²SCAN+rVV10 single points of a cluster lifted off its slab, with the search for lower states, in the DFT code, 2 runs (4 atoms): 15 to 16 s each on one H100.", "PBEsol points that relax a cluster, with the search for lower states (first steps chosen on PET-OMat-S v1.0.0, corrected to them), in the DFT code (54 atoms): 33 s on one H100.", "rev-vdW-DF2 points that relax a cluster, with the search for lower states (first steps chosen on PET-OMat-S v1.0.0, corrected to them), in the DFT code (54 atoms): 38 s on one H100."]}